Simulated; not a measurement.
{"material": "amorphous Sb₁₃As₁₁Si₆S₅₃.₉Se₁₆.₁", "family": "chalcogenide glasses", "design": {"Ge": 0, "As": 11, "Sb": 13, "Si": 6, "Ga": 0, "chalcogens": {"S": 77, "Se": 23}}, "nominal_atomic_percent": {"Sb": 13, "As": 11, "Si": 6, "S": 53.9, "Se": 16.1}, "method": "One small cell of this glass. Two learned potentials were used, both NEPs fitted to r²SCAN-D3. The second is the first, fitted further with 1,739 structures of Sb with S, Se or Te. The second quenched this cell from the melt, at the density of its own larger glasses. The first's quench, which is also among the runs, only gave the glass's own record its density. r²SCAN-D3 in the DFT code relaxed the atoms without spin, with the volume held, and HSE06 was run on the result. A gap lies between a cell's highest filled and lowest empty levels at Γ. The gap without tail states leaves about four orbitals per hundred atoms out of each band. The formation energy is from the elements' crystals, with no correction. The quench is many orders of magnitude faster than any real melt's, and the glass has no hydrogen or pores, so a deposited film may be denser or lighter. This composition may crystallise or unmix when it is really melted. The potentials' structures are approximate, which can leave the gaps a little too narrow, and the second's haven't been compared with measurements. No glass with Sb and without Ge was compared with measurements.", "check_against_measurements": "None of these values has been checked against measurements.", "atoms_in_the_cell": {"As": 10, "S": 44, "Sb": 10, "Se": 13, "Si": 5}, "shows_crystalline_order": false, "formation_energy_ev_per_atom": -0.169, "r2scan_gap_ev": null, "r2scan_gap_without_tail_states_ev": 2.082, "hse06_gap_ev": null, "hse06_gap_without_tail_states_ev": 2.67, "relaxation": {"converged": true, "largest_force_left_ev_per_angstrom": 0.034}, "structure_from_the_learned_potential": {"cubic_cell_side_angstrom": 13.179, "positions_angstrom": {"As": [[3.615, 6.366, 9.91], [7.486, 12.04, 6.64], [7.399, 1.636, 5.119], [2.185, 3.471, 1.205], [2.088, 11.093, 8.926], [9.677, 2.576, 7.837], [11.591, 0.522, 9.621], [5.638, 7.06, 5.676], [6.377, 8.894, 1.861], [0.847, 8.247, 10.249]], "S": [[8.974, 4.775, 7.524], [9.27, 10.476, 12.12], [11.492, 7.695, 7.654], [3.568, 10.481, 1.496], [5.789, 6.779, 9.294], [6.212, 8.767, 12.762], [10.576, 1.17, 2.289], [4.135, 2.907, 9.533], [8.667, 1.935, 2.324], [6.864, 11.368, 9.775], [7.998, 1.985, 0.365], [7.258, 11.028, 1.661], [6.642, 4.881, 1.915], [3.974, 2.078, 1.292], [2.652, 11.887, 10.979], [2.619, 2.993, 6.13], [12.735, 4.65, 6.632], [5.301, 11.257, 6.401], [0.431, 8.621, 3.009], [2.646, 5.845, 7.953], [8.498, 8.118, 2.152], [10.104, 10.846, 8.716], [10.846, 7.309, 10.932], [1.406, 0.075, 8.113], [6.25, 12.075, 11.653], [5.344, 10.284, 4.605], [7.669, 4.525, 5.941], [10.357, 2.108, 5.745], [11.783, 8.621, 2.174], [4.838, 4.877, 12.337], [11.595, 2.721, 9.051], [9.576, 5.158, 0.389], [2.361, 5.854, 4.335], [0.804, 1.782, 1.709], [1.974, 11.754, 1.099], [5.32, 1.846, 4.33], [11.113, 9.798, 5.434], [6.924, 0.974, 7.291], [1.72, 3.681, 12.104], [12.573, 12.049, 3.291], [0.103, 10.255, 9.444], [7.857, 12.629, 4.501], [4.225, 1.426, 12.539], [3.033, 8.548, 9.766]], "Sb": [[10.598, 10.63, 3.183], [4.682, 12.121, 3.021], [8.801, 5.728, 2.681], [3.851, 0.865, 6.195], [0.03, 6.47, 4.923], [12.694, 2.733, 5.113], [9.231, 8.667, 7.963], [11.887, 2.886, 1.046], [1.952, 3.514, 8.447], [0.274, 10.677, 5.118]], "Se": [[3.377, 7.719, 4.895], [5.577, 4.843, 6.583], [6.797, 4.422, 11.383], [12.371, 12.028, 12.537], [8.771, 7.648, 10.325], [5.648, 8.345, 7.774], [11.655, 6.141, 9.245], [9.422, 0.537, 10.701], [13.026, 0.878, 11.56], [2.525, 12.893, 4.287], [1.063, 8.836, 12.579], [12.93, 12.84, 6.754], [12.064, 4.565, 3.249]], "Si": [[1.285, 11.092, 12.364], [7.725, 4.102, 0.241], [8.93, 11.52, 10.3], [7.27, 10.601, 12.777], [3.694, 3.243, 11.55]]}}, "structure_relaxed_by_dft": {"cubic_cell_side_angstrom": 13.179, "positions_angstrom": {"As": [[3.408, 6.381, 10.088], [7.55, 11.489, 6.041], [7.354, 1.336, 5.127], [3.197, 3.696, 1.179], [2.11, 11.135, 8.804], [8.994, 3.063, 7.567], [10.84, 1.142, 9.543], [5.464, 7.403, 5.692], [6.405, 8.241, 1.918], [0.784, 8.501, 10.686]], "S": [[8.86, 5.238, 6.84], [9.218, 10.436, 12.125], [11.333, 7.745, 7.542], [3.032, 11.029, 1.423], [5.509, 6.847, 9.355], [7.07, 7.748, 12.971], [11.66, 1.756, 2.16], [4.283, 2.828, 9.321], [9.689, 2.107, 2.574], [6.737, 10.905, 9.71], [8.672, 1.953, 0.768], [6.758, 10.468, 1.508], [6.879, 4.762, 2.011], [4.837, 2.017, 1.136], [2.629, 12.171, 10.756], [2.433, 2.875, 6.334], [12.834, 4.434, 7.147], [5.236, 11.06, 6.074], [0.338, 7.793, 2.659], [2.383, 6.066, 8.103], [8.321, 8.057, 3.115], [9.937, 10.887, 8.64], [10.71, 7.463, 10.831], [1.117, 13.061, 7.95], [5.818, 10.904, 11.575], [4.908, 10.213, 4.251], [7.381, 4.767, 5.489], [10.335, 1.962, 6.121], [11.54, 7.96, 2.186], [5.348, 4.777, 12.084], [10.255, 3.324, 9.418], [9.917, 5.278, 0.754], [2.546, 5.591, 4.189], [1.56, 2.632, 2.357], [1.96, 12.706, 0.768], [5.204, 1.85, 4.799], [10.975, 9.922, 5.26], [7.325, 0.267, 7.159], [2.336, 3.437, 12.279], [12.829, 11.442, 2.858], [0.184, 10.039, 9.137], [7.719, 12.489, 4.054], [4.9, 1.279, 12.393], [3.029, 8.585, 10.563]], "Sb": [[10.695, 10.254, 2.853], [4.419, 12.341, 2.97], [8.954, 5.672, 3.042], [3.682, 0.736, 6.495], [0.473, 6.616, 4.921], [12.66, 2.66, 5.539], [9.052, 8.655, 7.854], [12.794, 3.903, 1.573], [1.758, 3.695, 8.552], [0.244, 10.576, 5.058]], "Se": [[3.382, 7.656, 4.363], [5.331, 5.122, 6.277], [7.397, 4.133, 11.537], [12.18, 12.607, 11.993], [8.611, 7.473, 10.11], [5.195, 8.449, 7.895], [11.525, 6.261, 9.197], [8.798, 0.501, 10.649], [12.344, 1.696, 11.346], [2.342, 12.885, 4.502], [0.476, 9.718, 12.758], [12.574, 12.443, 6.717], [11.988, 4.758, 3.937]], "Si": [[1.118, 11.824, 12.198], [8.208, 4.036, 0.507], [8.736, 11.437, 10.274], [7.268, 9.848, 12.72], [4.261, 3.053, 11.365]]}}, "notes_on_the_results": {"why_null": "Values of r2scan_gap_ev and hse06_gap_ev that aren't known to be sound are left out."}, "run_times": ["the first learned potential's quench at 0.5 K/ps in LAMMPS, 4 melts to a run, 4 runs (399 to 401 atoms): 5,853 to 6,442 s each on 4 vCPUs (AMD EPYC).", "the second learned potential's quench at 0.5 K/ps in LAMMPS, 16 melts to a run: 7,952 s on 16 vCPUs (AMD EPYC).", "the second learned potential's quench of small cells in LAMMPS, 6 cells to a run: 111 s on 8 vCPUs (AMD EPYC).", "r²SCAN-D3 relaxation of the atoms in the DFT code, 6 cells to a run: 456 s on 16 vCPUs (Intel Xeon).", "HSE06 single point, 6 cells to a run: 186 s on 16 vCPUs (Intel Xeon).", "r²SCAN-D3 single point, 6 cells to a run: 146 s on 16 vCPUs (Intel Xeon)."]}